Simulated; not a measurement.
{"title": "B dissolved in NbAl₃, between its sites and at its vacancies", "series": ["B in intermetallic compounds, at vacancies", "B in intermetallic compounds, between the sites", "Light impurities in NbAl₃, at Al vacancies", "Light impurities in NbAl₃, at Nb vacancies", "Light impurities in NbAl₃, between the sites"], "method": "Plane-wave PAW DFT in VASP 6.6.1, in a neutral periodic cell of the ideal crystal, of fixed size, with no spin–orbit coupling. The supercells have no spin, though PBEsol tested the guest's main structures for a moment. The learned potentials PET-OMat-S 1.0 and PET-MAD-S 1.6 proposed structures and shaped the optimiser's steps, and give none of the values. r²SCAN relaxed them with quicker settings: a coarse 2×2×2 k-mesh, a smearing of 0.2 eV, a cutoff of 400 eV, and softer PAW datasets, some with fewer semicore shells. Those also gave the guest's force constants, by central differences with the host held still. Its final energies are single points at 500 eV, with the recommended or harder datasets, on a 5×5×4 mesh in the coarse mesh's density (Harris's energy), extrapolated from a smearing of 0.1 eV to none. For those each structure was given any symmetry that it had within 0.1 Å, and stretched to those datasets' lattice, which was relaxed at 800 eV. r²SCAN+rVV10, PBEsol and RPBE gave single points at those structures on the coarse mesh, stretched to each one's own lattice (for r²SCAN+rVV10 only to first order, by the pressure), and take r²SCAN's correction for the mesh and its force constants. Each relaxed its own gases and elements.", "search": "Each potential relaxed the guest from starts all over the crystal and within 2.8 Å of each vacancy, and shook the lowest forms. Forms with a neighbour of another element in the vacancy, and the guest at that neighbour's site, were also sought. r²SCAN screened the unlike low ones by single points, and relaxed the likeliest. A lower form can be missed, and the guest meets no other defect or guest. Twenty random cases were searched again, harder and from another seed but with the same potentials. They gave no lower interstitial, and one trap that was 0.04 eV lower. ", "definitions": "A solution energy is that of putting one guest atom in the crystal, in the lowest form found, and is positive where that costs energy. It's static unless it has the zero-point energies, of the guest and the gas alone. At a vacancy the guest may take the empty site or lie beside it, and the removed atom joins its own pure element (face-centred cubic Al; body-centred cubic Nb), so those energies are lower in a crystal that is poor in that element, and the sites are not for one equilibrium. A binding energy is that gained when an interstitial guest meets a vacancy that is already there. A solubility is the guests per host atom in equilibrium with 1 bar of each named gas, for an ideal gas and guests that don't meet. Above about −2 it only says how far the guest's activity must fall for the solution to be dilute, and any compound that the guest forms with the host would cap it. Values at a temperature count the guest's own harmonic vibrations and its equivalent places, but not the host's vibrations, expansion, melting or changes of phase, which can be worth a decade or two. A relaxation volume is the defect's swelling of the crystal at a fixed shape: the rise in the cell's pressure times its volume, over the bulk modulus for an even scaling of the perfect crystal. A free crystal's can differ much where the crystal is anisotropic or its atoms shift under pressure, and a small one even in sign. The strain energy is roughly what the even swelling would release, and hasn't been taken off.", "known_errors": "We found no sound measurement for this sort of guest and host, so these values are unchecked. In tests, a still finer mesh moved solution and binding energies by up to 0.07 eV (6%) in eight cases, harder datasets at 600 eV by up to 0.04 eV (1%) in six, and a self-consistent density moved five solution energies by up to 0.03 eV (1%). Seventeen metals' vacancies were within 3% of a second program's. The fine mesh's own correction can be 0.6 eV (20 to 60%), so the other methods, which borrow it, aren't wholly independent. The cell's size wasn't tested. Relaxation volumes come from the coarse mesh, and were up to 12% off for five interstitials, and probably about 20% for copper's vacancy, though one doubtful test gave 50%.", "host": {"name": "NbAl₃", "structure": "TiAl₃ type", "space_group": "I4/mmm (139)", "r²SCAN lattice constants, Å": [3.831, 3.831, 8.57], "r²SCAN bulk modulus, under a uniform stretch with no relaxation, GPa": 137, "supercell": "108 sites, about 12 Å or more from their images", "formation energy, eV per atom": {"r²SCAN": -0.48, "r²SCAN+rVV10": -0.48, "PBEsol": -0.42, "RPBE": -0.42}, "r²SCAN mean Bader charges, e": {"Nb": -0.7, "Al": 0.23}}, "forms": {"as an interstitial": {"solution energy, eV": {"from α-rhombohedral B": {"static": {"r²SCAN": 1.66, "r²SCAN+rVV10": 1.68, "PBEsol": 1.57, "RPBE": 1.5}}, "from B₂H₆, leaving H₂": {"static": {"r²SCAN": 1.79, "r²SCAN+rVV10": 1.71, "PBEsol": 1.62, "RPBE": 1.64}, "with zero-point energies": {"r²SCAN": 1.47, "r²SCAN+rVV10": 1.4, "PBEsol": 1.32, "RPBE": 1.34}}}, "agreement": "r²SCAN, r²SCAN+rVV10, PBEsol and RPBE put the static solution energy from α-rhombohedral B from 1.50 to 1.68 eV, a spread of 11% of r²SCAN's value.", "log₁₀ of the solubility in this form": {"under B₂H₆ and H₂": {"100 °C": {"r²SCAN": -16.9, "r²SCAN+rVV10": -16.0, "PBEsol": -14.8, "RPBE": -15.1}, "400 °C": {"r²SCAN": -7.3, "r²SCAN+rVV10": -6.8, "PBEsol": -6.2, "RPBE": -6.3}, "800 °C": {"r²SCAN": -2.7, "r²SCAN+rVV10": -2.4, "PBEsol": -2.0, "RPBE": -2.1}}}, "r²SCAN's lowest form": {"form": "The guest lies 1.92 Å from the nearest site, which is one of Nb.", "guest's nearest atoms' distances, Å": {"Al": [2.03, 2.03, 2.18, 2.18], "Nb": [2.09, 2.09]}, "guest's Bader charge, e": -2.99, "guest's Bader volume, Å³": 17.7, "quanta of the guest's vibrations, meV": [69, 96, 97], "relaxation volume, Å³": 11.4, "strain energy of the fixed cell, eV": 0.03, "atoms around the guest (x y z from it, Å)": "Al 0.00 2.03 0.00; Al 0.00 -2.03 0.00; Nb 2.09 0.00 0.00; Nb -2.09 0.00 0.00; Al 0.00 0.00 -2.18; Al 0.00 0.00 2.18; Al 1.97 1.93 -2.15; Al 1.97 -1.93 -2.15; Al -1.97 1.93 -2.15; Al -1.97 -1.93 -2.15; Al -1.97 1.93 2.15; Al -1.97 -1.93 2.15; Al 1.97 1.93 2.15; Al 1.97 -1.93 2.15"}}, "at the Al vacancy": {"site": "Al has 2 kinds of site, and its lowest vacancy found is on the Wyckoff site 2b with or without the guest.", "lone vacancy's formation energy, eV": {"r²SCAN": 2.44, "r²SCAN+rVV10": 2.51, "PBEsol": 2.31, "RPBE": 2.07}, "solution energy, with the making of the vacancy, eV": {"from α-rhombohedral B": {"static": {"r²SCAN": 1.95, "r²SCAN+rVV10": 1.92, "PBEsol": 1.82, "RPBE": 1.83}}, "from B₂H₆, leaving H₂": {"static": {"r²SCAN": 2.07, "r²SCAN+rVV10": 1.96, "PBEsol": 1.87, "RPBE": 1.96}, "with zero-point energies": {"r²SCAN": 1.67, "r²SCAN+rVV10": 1.56, "PBEsol": 1.48, "RPBE": 1.58}}}, "binding energy, eV": {"static": {"r²SCAN": 2.16, "r²SCAN+rVV10": 2.26, "PBEsol": 2.06, "RPBE": 1.75}, "with zero-point energies": {"r²SCAN": 2.24, "r²SCAN+rVV10": 2.35, "PBEsol": 2.14, "RPBE": 1.83}}, "agreement": "r²SCAN, r²SCAN+rVV10, PBEsol and RPBE put the static binding energy from 1.75 to 2.26 eV, a spread of 24% of r²SCAN's value.", "log₁₀ of the vacancies per host atom that would trap half of the guests": {"100 °C": {"r²SCAN": -31.2, "r²SCAN+rVV10": -32.7, "PBEsol": -29.9, "RPBE": -25.7}, "400 °C": {"r²SCAN": -18.0, "r²SCAN+rVV10": -18.8, "PBEsol": -17.3, "RPBE": -15.0}, "800 °C": {"r²SCAN": -11.9, "r²SCAN+rVV10": -12.5, "PBEsol": -11.5, "RPBE": -10.0}}, "in r²SCAN": {"form": "The guest is on a site of Al, 0.0 Å from its centre.", "guest's nearest atoms' distances, Å": {"Nb": [2.59, 2.59, 2.59, 2.59], "Al": [2.86, 2.86, 2.86, 2.86, 2.86, 2.86, 2.86, 2.86]}, "guest's Bader charge, e": -0.98, "guest's Bader volume, Å³": 14.3, "quanta of the guest's vibrations, meV": [19, 34, 34], "relaxation volume, Å³": -8.7, "strain energy of the fixed cell, eV": 0.02, "atoms around the guest (x y z from it, Å)": "Nb 1.83 1.83 0.00; Nb 1.83 -1.83 0.00; Nb -1.83 1.83 0.00; Nb -1.83 -1.83 0.00; Al 1.89 0.00 -2.15; Al 0.00 -1.89 -2.15; Al 0.00 1.89 -2.15; Al -1.89 0.00 -2.15; Al 0.00 1.89 2.15; Al 0.00 -1.89 2.15; Al -1.89 0.00 2.15; Al 1.89 0.00 2.15"}}, "at the Nb vacancy": {"lone vacancy's formation energy, eV": {"r²SCAN": 2.8, "r²SCAN+rVV10": 2.84, "PBEsol": 2.49, "RPBE": 2.37}, "solution energy, with the making of the vacancy, eV": {"from α-rhombohedral B": {"static": {"r²SCAN": 4.7, "r²SCAN+rVV10": 4.73, "PBEsol": 4.32, "RPBE": 4.15}}, "from B₂H₆, leaving H₂": {"static": {"r²SCAN": 4.82, "r²SCAN+rVV10": 4.76, "PBEsol": 4.38, "RPBE": 4.29}, "with zero-point energies": {"r²SCAN": 4.47, "r²SCAN+rVV10": 4.41, "PBEsol": 4.04, "RPBE": 3.95}}}, "binding energy, eV": {"static": {"r²SCAN": -0.24, "r²SCAN+rVV10": -0.21, "PBEsol": -0.26, "RPBE": -0.28}, "with zero-point energies": {"r²SCAN": -0.2, "r²SCAN+rVV10": -0.17, "PBEsol": -0.22, "RPBE": -0.24}}, "agreement": "r²SCAN, r²SCAN+rVV10, PBEsol and RPBE put the static binding energy from -0.28 to -0.21 eV, a spread of 29% of r²SCAN's value.", "note": "The guest is hardly bound, or repelled, at the places tried near that vacancy, and one further off may bind it more.", "in r²SCAN": {"form": "The guest lies 1.48 Å from the nearest site, which is one of Nb. Site with no atom of its own within 0.7 Å: Nb (1.5 Å from the guest).", "guest's nearest atoms' distances, Å": {"Al": [2.05, 2.05, 2.18, 2.18], "Nb": [2.42]}, "guest's Bader charge, e": -2.8, "guest's Bader volume, Å³": 21.5, "quanta of the guest's vibrations, meV": [39, 59, 85], "relaxation volume, Å³": 2.7, "strain energy of the fixed cell, eV": 0.0, "atoms around the guest (x y z from it, Å)": "Al -2.01 0.39 0.00; Al 2.01 0.39 0.00; Al 0.00 0.45 -2.13; Al 0.00 0.45 2.13; Nb 0.00 2.42 0.00; Al -1.96 -1.49 -2.12; Al 1.96 -1.49 -2.12; Al -1.96 -1.49 2.12; Al 1.96 -1.49 2.12"}}}, "run_times": ["a perfect crystal, relaxed in r²SCAN in VASP, 5 runs (1 to 12 atoms): 50 to 892 s each on 32 vCPUs (AMD EPYC, Intel Xeon).", "a perfect crystal, relaxed in PBEsol in VASP, 4 runs (1 to 12 atoms): 27 to 309 s each on 32 vCPUs (AMD EPYC, Intel Xeon).", "a perfect crystal, relaxed in RPBE in VASP, 4 runs (1 to 12 atoms): 27 to 471 s each on 32 vCPUs (AMD EPYC, Intel Xeon).", "a perfect crystal, relaxed in r²SCAN+rVV10 in VASP, 4 runs (1 to 12 atoms): 52 to 593 s each on 32 vCPUs (AMD EPYC, Intel Xeon).", "a reference gas, relaxed in r²SCAN in VASP, with its vibrations, 2 runs (2 to 8 atoms): 197 to 926 s each on 16 vCPUs (AMD EPYC).", "a reference gas, relaxed in PBEsol in VASP, with its vibrations, 2 runs (2 to 8 atoms): 195 to 347 s each on 16 vCPUs (AMD EPYC).", "a reference gas, relaxed in RPBE in VASP, with its vibrations, 2 runs (2 to 8 atoms): 90 to 338 s each on 16 vCPUs (AMD EPYC).", "a reference gas, relaxed in r²SCAN+rVV10 in VASP, with its vibrations, 2 runs (2 to 8 atoms): 550 to 2,376 s each on 16 vCPUs (AMD EPYC).", "single points in r²SCAN and r²SCAN+rVV10 in VASP, with Bader charges by critic2, and r²SCAN's levels on the fine mesh, 8 runs (107 to 109 atoms): 1,783 to 5,304 s each on 32 vCPUs (AMD EPYC, Intel Xeon).", "a PBEsol single point in VASP, on the coarse mesh, 8 runs (107 to 109 atoms): 289 to 505 s each on 16 vCPUs (AMD EPYC, Intel Xeon).", "a RPBE single point in VASP, on the coarse mesh, 8 runs (107 to 109 atoms): 448 to 769 s each on 16 vCPUs (AMD EPYC, Intel Xeon).", "a search for forms and paths with the learned potential PET-OMat-S 1.0, which only proposes structures (109 atoms): 277 s on 8 vCPUs (Intel Xeon).", "a search for forms and paths with the learned potential PET-MAD-S 1.6, which only proposes structures (109 atoms): 653 s on 8 vCPUs (AMD EPYC).", "the choice of the next runs, with any further paths from the learned potential PET-OMat-S 1.0, 5 runs: 2 to 187 s each on 4 vCPUs (AMD EPYC, Intel Xeon).", "a r²SCAN single point in VASP, to screen a proposed structure, 24 runs (107 to 109 atoms): 411 to 1,718 s each on 16 vCPUs (AMD EPYC, Intel Xeon).", "a r²SCAN relaxation in VASP, with the guest's force constants, 5 runs (108 to 109 atoms): 1,101 to 1,887 s each on 32 vCPUs (AMD EPYC, Intel Xeon).", "a r²SCAN search for a saddle in VASP, with the guest's force constants and a descent to its ends, 2 runs (109 atoms): 6,767 to 6,941 s each on 32 vCPUs (AMD EPYC, Intel Xeon).", "PBEsol single points in VASP, with and without spin, 4 runs (108 to 109 atoms): 889 to 1,105 s each on 16 vCPUs (AMD EPYC).", "a search for single sites' forms with the learned potential PET-MAD-S 1.6, which only proposes structures, 2 runs (107 atoms): 282 to 383 s each on 4 vCPUs (Intel Xeon).", "a search for single sites' forms with the learned potential PET-OMat-S 1.0, which only proposes structures, 2 runs (107 atoms): 157 to 212 s each on 4 vCPUs (Intel Xeon).", "a r²SCAN relaxation in VASP, 2 runs (107 atoms): 784 to 1,530 s each on 32 vCPUs (AMD EPYC, Intel Xeon).", "a search for the guest's forms at a vacancy with the learned potential PET-OMat-S 1.0, which only proposes structures, 4 runs (108 atoms): 98 to 163 s each on 8 vCPUs (AMD EPYC, Intel Xeon).", "a search for the guest's forms at a vacancy with the learned potential PET-MAD-S 1.6, which only proposes structures, 2 runs (108 atoms): 167 to 372 s each on 8 vCPUs (AMD EPYC, Intel Xeon)."]}